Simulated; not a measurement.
{"material": "amorphous Mg₅₇Si₂₉Al₁₄ oxide", "family": "silicate, aluminate and oxynitride glasses", "design": {"Al": 14, "Mg": 57, "Sr": 0, "La": 0, "Y": 0, "Sc": 0, "Ta": 0, "Ti": 0, "nitrogen": 0}, "nominal_atomic_percent": {"Mg": 24.15, "Si": 12.29, "Al": 5.93, "O": 57.63}, "method": "One small cell of this glass, which a learned potential quenched from the melt. r²SCAN in the DFT code relaxed the atoms without spin, in a cell whose volume the potential had set, and HSE06 was run on the result. A gap lies between a cell's highest filled and lowest empty levels at Γ, so tail and defect states count. The formation energy is from the elements' crystals and O₂ and N₂ molecules, with no correction. The quench is many orders of magnitude faster than any real melt's, and the glass has no hydrogen or pores, so a deposited film may be denser or lighter. This composition may crystallise or unmix when it is really melted.", "check_against_measurements": "None of these values has been checked against measurements.", "atoms_in_the_cell": {"Al": 4, "Mg": 19, "O": 45, "Si": 10}, "shows_crystalline_order": false, "formation_energy_ev_per_atom": -2.92, "r2scan_gap_ev": 4.036, "hse06_gap_ev": 5.075, "relaxation": {"converged": true, "steps": 6, "energy_change_ev": -0.054, "largest_force_left_ev_per_angstrom": 0.017}, "structure_from_the_learned_potential": {"cubic_cell_side_angstrom": 9.803, "positions_angstrom": {"Al": [[4.063, 2.278, 6.864], [1.915, 4.678, 3.12], [5.516, 0.259, 3.499], [8.834, 0.281, 5.455]], "Mg": [[1.127, 7.869, 3.017], [2.082, 6.493, 0.554], [4.241, 7.163, 7.401], [6.888, 8.825, 9.182], [6.776, 3.584, 7.61], [8.926, 0.053, 1.845], [1.066, 1.97, 7.234], [4.041, 4.704, 5.757], [8.951, 5.382, 2.706], [6.932, 6.864, 5.809], [7.121, 3.463, 1.271], [5.537, 5.482, 2.873], [0.416, 2.327, 3.011], [4.592, 4.614, 9.379], [9.329, 4.387, 5.703], [2.007, 2.595, 0.135], [3.622, 0.219, 8.714], [3.862, 7.233, 4.295], [3.97, 2.721, 3.236]], "O": [[3.486, 5.171, 3.805], [3.686, 2.759, 5.232], [1.175, 5.993, 2.223], [2.871, 5.71, 7.037], [8.341, 8.495, 4.859], [1.083, 0.386, 2.645], [5.048, 0.859, 7.276], [2.89, 8.737, 7.261], [2.484, 4.414, 9.333], [6.915, 9.263, 2.733], [0.902, 3.924, 7.017], [5.044, 6.417, 5.656], [2.787, 1.884, 7.964], [4.965, 9.071, 0.122], [0.261, 2.068, 8.983], [6.496, 5.275, 8.662], [7.526, 3.902, 3.211], [9.074, 7.944, 2.418], [2.039, 8.059, 4.815], [0.35, 8.049, 7.017], [8.614, 5.981, 6.598], [3.996, 6.645, 9.657], [6.133, 8.249, 7.361], [3.879, 0.548, 2.849], [8.671, 1.609, 4.248], [8.333, 0.144, 9.756], [8.348, 7.22, 8.883], [0.779, 6.057, 8.597], [0.763, 0.403, 5.997], [6.48, 7.196, 0.665], [6.016, 1.926, 3.847], [4.709, 7.328, 2.461], [2.699, 0.866, 0.524], [7.41, 2.638, 9.204], [7.554, 3.402, 5.776], [0.391, 4.225, 3.972], [8.832, 2.088, 1.51], [8.186, 5.17, 0.916], [4.852, 3.714, 7.474], [5.23, 4.088, 1.467], [5.425, 9.229, 5.038], [2.164, 3.123, 2.285], [7.22, 6.532, 3.673], [7.502, 0.541, 6.538], [2.424, 8.299, 1.582]], "Si": [[4.859, 7.632, 0.866], [6.035, 9.648, 6.5], [8.667, 1.74, 9.685], [1.619, 8.749, 6.249], [9.418, 6.821, 7.713], [1.811, 4.914, 7.927], [7.39, 2.714, 4.3], [2.557, 0.098, 1.909], [7.405, 6.091, 9.685], [7.778, 8.028, 3.391]]}}, "structure_relaxed_by_dft": {"cubic_cell_side_angstrom": 9.803, "positions_angstrom": {"Al": [[4.069, 2.283, 6.861], [1.919, 4.677, 3.134], [5.507, 0.253, 3.516], [8.832, 0.257, 5.447]], "Mg": [[1.125, 7.877, 3.003], [2.088, 6.468, 0.543], [4.237, 7.153, 7.395], [6.878, 8.839, 9.188], [6.773, 3.595, 7.621], [8.914, 0.079, 1.85], [1.069, 1.949, 7.241], [4.029, 4.701, 5.755], [8.945, 5.365, 2.707], [6.924, 6.888, 5.818], [7.12, 3.478, 1.273], [5.54, 5.468, 2.839], [0.444, 2.31, 3.023], [4.61, 4.614, 9.379], [9.335, 4.391, 5.718], [1.995, 2.601, 0.131], [3.614, 0.231, 8.717], [3.85, 7.195, 4.289], [3.948, 2.702, 3.258]], "O": [[3.494, 5.166, 3.801], [3.681, 2.774, 5.239], [1.176, 5.985, 2.224], [2.858, 5.714, 7.018], [8.319, 8.475, 4.868], [1.091, 0.374, 2.648], [5.066, 0.87, 7.294], [2.895, 8.745, 7.247], [2.488, 4.412, 9.32], [6.914, 9.274, 2.748], [0.916, 3.907, 7.005], [5.05, 6.405, 5.662], [2.792, 1.881, 7.958], [4.953, 9.077, 0.122], [0.263, 2.062, 8.982], [6.501, 5.295, 8.656], [7.515, 3.897, 3.215], [9.07, 7.973, 2.422], [2.021, 8.031, 4.815], [0.351, 8.052, 7.025], [8.617, 5.992, 6.587], [4.001, 6.64, 9.645], [6.137, 8.26, 7.366], [3.871, 0.538, 2.863], [8.679, 1.593, 4.242], [8.309, 0.172, 9.772], [8.355, 7.228, 8.88], [0.772, 6.042, 8.59], [0.767, 0.392, 5.975], [6.478, 7.208, 0.649], [6.02, 1.921, 3.851], [4.711, 7.305, 2.446], [2.703, 0.886, 0.536], [7.413, 2.657, 9.215], [7.565, 3.392, 5.779], [0.383, 4.228, 3.977], [8.849, 2.107, 1.511], [8.186, 5.185, 0.922], [4.844, 3.717, 7.489], [5.238, 4.092, 1.448], [5.431, 9.228, 5.054], [2.163, 3.124, 2.296], [7.212, 6.535, 3.656], [7.513, 0.547, 6.536], [2.436, 8.299, 1.575]], "Si": [[4.854, 7.634, 0.857], [6.04, 9.658, 6.51], [8.667, 1.76, 9.69], [1.624, 8.736, 6.243], [9.42, 6.821, 7.716], [1.811, 4.908, 7.916], [7.398, 2.704, 4.299], [2.557, 0.094, 1.902], [7.408, 6.104, 9.685], [7.775, 8.028, 3.385]]}}, "run_times": ["a learned potential's quench at 7 K/ps in LAMMPS, 4 melts to a run, 4 runs (399 to 401 atoms): 4,291 to 7,283 s each on 4 vCPUs (AMD EPYC).", "a learned potential's quench of 6 small cells in LAMMPS (78 atoms): 343 s on 4 vCPUs (AMD EPYC).", "r²SCAN relaxation, 6 runs (78 to 80 atoms): 10 to 43 s each on 16 vCPUs (AMD EPYC).", "r²SCAN single point, 6 runs (78 to 80 atoms): 7 to 17 s each on 16 vCPUs (AMD EPYC).", "HSE06 single point, 6 runs (78 to 80 atoms): 17 to 48 s each on 16 vCPUs (AMD EPYC, Intel Xeon)."]}